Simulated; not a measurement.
{"series": "Pairs of C on a site of As with a defect between the sites in zinc-blende GaAs, at the charge 0", "what_changes": "the partner", "about": "These values are gathered from the members' own records, and the series may have further members that aren't given here. A pair of members is compared in the methods that have both. The methods disagree on it if two put it in opposite orders, each by more than any stated margin, and it's otherwise too close to tell if one is within that margin. Signs are counted likewise. A percentage is null where the mean size is within the margin. Agreement between methods doesn't show that they're right.", "quantities": [{"quantity": "the relaxation volume, in Å³", "methods_and_checks": ["Plane-wave PAW DFT, from supercells' stresses, with each method on its own lattice. Against measurements, and as a share of their mean size, HSE06 missed the volumes of 12 dopants in Si, Ge, GaAs and diamond by 20% on average, the pressure shifts of 16 levels in Si, Ge, GaAs and InP by 19%, and the traceless dipoles of 6 defects in Si and diamond by 26%, with every clear sign right. Most of those levels' shifts are largely the band's own. No other host was checked, and so no oxide or nitride."], "members": [{"member": "an interstitial H", "HSE06": -11.5, "DD-r²SCAN": -11.4, "r²SCAN": -11.6}, {"member": "an interstitial Li", "HSE06": -20.2, "DD-r²SCAN": -19.0, "r²SCAN": -19.1}], "agreement": {"margin": 0.7, "all methods": {"on_each_member's_sign": {"agree": 2, "disagree": 0}, "on_each_pair's_order": {"agree": 1, "disagree": 0}}, "DD-r²SCAN against HSE06": {"on_each_member's_sign": {"agree": 2, "disagree": 0}, "on_each_pair's_order": {"agree": 1, "disagree": 0}, "mean_difference": 0.65, "mean_absolute_difference_as_percent_of_the_mean_size": 4.1, "mean_absolute_difference_in_changes_between_members_as_percent_of_their_mean_size": 12.6}, "r²SCAN against HSE06": {"on_each_member's_sign": {"agree": 2, "disagree": 0}, "on_each_pair's_order": {"agree": 1, "disagree": 0}, "mean_difference": 0.5, "mean_absolute_difference_as_percent_of_the_mean_size": 3.8, "mean_absolute_difference_in_changes_between_members_as_percent_of_their_mean_size": 13.8}}}]}